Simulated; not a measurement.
{"formula": "AuSnTe", "space_group": "P2_13", "property": "pair of antisites", "of": {"defect": "Sn and Te on each other's sites", "charge": 0}, "method": {"name": "r²SCAN+rVV10 supercell, relaxed in a fixed cell", "program": "dft", "known_error": "It wasn't checked against measurement; in our tests larger cells changed it by up to 0.52 eV, and may change it by more where the two atoms aren't neighbours or leave their sites."}, "notes": ["Two nearby atoms of unlike elements, from among Au, Sn and Te, were exchanged in a supercell of 48 atoms that repeats every 11.7 Å, and all atoms were relaxed in the fixed cell.", "The values leave out spin–orbit coupling."], "caution": "The crystal's structure or ground state is in some doubt; see the notes after the results.", "values": {"energy_to_exchange_two_nearby_atoms_eV": 0.62}, "structure": {"cell": {"a": 6.768}, "sites": [["Au", "4a", 0.259, 0.259, 0.259], ["Sn", "4a", 0.8714, 0.8714, 0.8714], ["Te", "4a", 0.6219, 0.6219, 0.6219]], "relaxed_in": "r²SCAN+rVV10", "starting_structure": "a guess, made by putting other elements into another crystal's structure, and relaxing or resizing it with learned potentials"}, "ground_state": {"method": "r²SCAN+rVV10", "program": "dft", "energy_above_hull_meV_per_atom": 0, "magnetic_order": "none"}, "notes_on_the_results": {"notes": ["The cheapest pair is Sn–Te (2.92 Å), whose exchange takes 0.62 eV.", "The mean distance to the atoms that were nearest to each site goes from 2.80 to 2.83 Å with Te on Sn's site (3 Au and 1 Sn) and from 2.87 to 2.82 Å with Sn on Te's site (3 Au and 1 Te).", "A learned potential (PET-OMat) gave DFT its first guesses, and found no other low minimum by pushing the atoms around this pair, leaving aside any in which it goes back. Also relaxed: Au–Sn (2.76 Å), 0.58 eV higher; Au–Te (2.86 Å), 0.72 eV higher. That comparison is only on the relaxation's coarser k-points.", "The remaining notes are on the crystal's structure and ground state.", "Learned potentials relaxed some other structures of this formula and put them higher, and DFT didn't calculate them, so one may still be lower."]}, "run_times": {"this_property": ["The learned potential PET-OMat, relaxations of a supercell with an antisite pair (48 atoms, 3 defect positions): 38 s on 16 vCPUs (AMD EPYC).", "r²SCAN+rVV10 relaxation in a fixed cell, 4 runs (48 atoms, 3×3×3 k-mesh): from 68 s (5 steps) to 4.4 min (6 steps) on 16 vCPUs, summing to 8.8 min.", "r²SCAN+rVV10 single point, 2 runs: 17 s (12 atoms, 500 k-points) and 85 s (48 atoms, 5×5×5 k-mesh) on 16 vCPUs.", "r²SCAN+rVV10 single point (12 atoms, 108 k-points): 16 s on 4 vCPUs (Intel Xeon).", "Together these used 3.0 vCPU-hours.", "Its runs, timed or not, include those on the perfect crystal."]}}